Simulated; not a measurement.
{"material": "amorphous Si₅₆Y₄₄ oxynitride with 16% N", "family": "silicate, aluminate and oxynitride glasses", "design": {"Al": 0, "Mg": 0, "Sr": 0, "La": 0, "Y": 44, "Sc": 0, "Ta": 0, "Ti": 0, "nitrogen": 16}, "nominal_atomic_percent": {"Si": 21.15, "Y": 16.61, "O": 52.28, "N": 9.96}, "method": "One small cell of this glass, which a learned potential quenched from the melt. r²SCAN in the DFT code relaxed the atoms without spin, in a cell whose volume the potential had set, and HSE06 was run on the result. A gap lies between a cell's highest filled and lowest empty levels at Γ, so tail and defect states count. The formation energy is from the elements' crystals and O₂ and N₂ molecules, with no correction. The quench is many orders of magnitude faster than any real melt's, and the glass has no hydrogen or pores, so a deposited film may be denser or lighter. This composition may crystallise, unmix or lose nitrogen when it is really melted.", "check_against_measurements": "None of these values has been checked against measurements.", "atoms_in_the_cell": {"N": 8, "O": 40, "Si": 17, "Y": 12}, "shows_crystalline_order": false, "formation_energy_ev_per_atom": -2.939, "r2scan_gap_ev": 4.406, "hse06_gap_ev": 5.36, "relaxation": {"converged": true, "steps": 6, "energy_change_ev": -0.112, "largest_force_left_ev_per_angstrom": 0.059}, "structure_from_the_learned_potential": {"cubic_cell_side_angstrom": 10.067, "positions_angstrom": {"N": [[3.492, 2.322, 7.922], [9.833, 9.316, 1.711], [6.436, 2.615, 3.482], [4.731, 6.597, 0.856], [0.883, 2.39, 5.319], [0.091, 7.44, 7.09], [9.977, 6.114, 2.485], [8.879, 4.087, 4.161]], "O": [[1.368, 3.92, 3.253], [4.651, 4.519, 3.889], [3.687, 8.968, 1.769], [0.781, 5.196, 5.611], [9.84, 2.01, 7.912], [4.563, 7.276, 3.607], [8.865, 9.276, 8.686], [6.017, 9.355, 9.568], [8.965, 4.706, 8.462], [1.603, 7.398, 4.652], [8.307, 1.901, 5.56], [3.664, 1.997, 3.954], [1.476, 0.65, 3.335], [4.631, 9.902, 7.374], [4.05, 3.992, 1.104], [3.257, 4.283, 6.092], [0.713, 1.53, 0.85], [0.569, 4.134, 0.62], [5.704, 6.373, 5.939], [2.474, 0.095, 8.622], [8.946, 6.828, 4.768], [6.821, 1.731, 8.568], [7.224, 6.061, 3.09], [5.229, 4.51, 7.842], [2.324, 5.827, 1.788], [7.282, 0.968, 0.95], [2.696, 5.072, 9.348], [7.332, 4.448, 0.296], [9.034, 1.662, 2.988], [2.639, 0.541, 5.869], [7.651, 8.755, 6.426], [4.124, 6.98, 7.792], [8.778, 6.758, 9.997], [6.26, 8.511, 2.208], [6.756, 6.417, 8.466], [1.696, 7.848, 10.01], [4.739, 1.407, 0.447], [9.899, 10.031, 6.339], [5.307, 2.7, 5.944], [5.998, 9.933, 4.554]], "Si": [[0.167, 0.79, 2.269], [5.458, 6.103, 7.526], [9.116, 8.786, 7.128], [9.798, 1.592, 6.36], [8.742, 5.713, 3.519], [4.259, 3.486, 7.039], [8.086, 2.556, 4.001], [0.484, 3.908, 4.644], [7.883, 5.587, 9.305], [0.93, 4.903, 1.994], [0.36, 6.812, 5.557], [6.148, 0.92, 9.806], [3.302, 0.757, 7.359], [2.184, 1.445, 4.604], [4.973, 3.023, 4.353], [4.77, 7.77, 2.084], [3.486, 5.468, 0.636]], "Y": [[7.865, 8.644, 0.644], [5.959, 4.628, 2.011], [1.434, 7.943, 2.386], [0.719, 6.093, 8.942], [0.669, 9.709, 9.621], [8.816, 2.783, 9.655], [2.807, 2.636, 9.988], [6.671, 7.818, 4.587], [5.498, 0.592, 2.591], [3.533, 6.12, 5.12], [6.474, 0.612, 6.555], [3.955, 8.508, 9.273]]}}, "structure_relaxed_by_dft": {"cubic_cell_side_angstrom": 10.067, "positions_angstrom": {"N": [[3.458, 2.359, 7.932], [9.817, 9.324, 1.706], [6.429, 2.618, 3.515], [4.744, 6.563, 0.879], [0.89, 2.391, 5.307], [0.098, 7.431, 7.071], [9.978, 6.084, 2.483], [8.882, 4.087, 4.126]], "O": [[1.365, 3.879, 3.215], [4.617, 4.512, 3.888], [3.732, 8.95, 1.744], [0.778, 5.2, 5.557], [9.859, 2.001, 7.915], [4.584, 7.293, 3.614], [8.871, 9.248, 8.678], [6.025, 9.358, 9.574], [8.949, 4.699, 8.434], [1.579, 7.417, 4.621], [8.315, 1.903, 5.576], [3.666, 2.007, 3.958], [1.484, 0.647, 3.331], [4.634, 9.949, 7.381], [4.052, 3.976, 1.101], [3.246, 4.391, 6.191], [0.725, 1.529, 0.866], [0.58, 4.139, 0.581], [5.692, 6.36, 5.965], [2.484, 0.125, 8.631], [8.932, 6.837, 4.748], [6.84, 1.718, 8.589], [7.216, 6.052, 3.077], [5.25, 4.511, 7.897], [2.319, 5.811, 1.777], [7.241, 0.973, 0.974], [2.7, 5.073, 9.349], [7.345, 4.455, 0.299], [9.04, 1.656, 3.013], [2.646, 0.558, 5.873], [7.658, 8.768, 6.413], [4.154, 6.99, 7.845], [8.807, 6.731, 9.988], [6.282, 8.504, 2.205], [6.766, 6.438, 8.488], [1.682, 7.846, 10.012], [4.713, 1.377, 0.429], [9.917, 10.035, 6.349], [5.251, 2.716, 5.967], [6.007, 9.91, 4.553]], "Si": [[0.164, 0.794, 2.269], [5.467, 6.1, 7.557], [9.122, 8.776, 7.119], [9.812, 1.591, 6.359], [8.728, 5.717, 3.508], [4.241, 3.539, 7.079], [8.082, 2.562, 4.018], [0.485, 3.897, 4.607], [7.893, 5.582, 9.297], [0.933, 4.883, 1.969], [0.352, 6.814, 5.528], [6.137, 0.921, 9.812], [3.301, 0.789, 7.371], [2.191, 1.448, 4.597], [4.972, 3.032, 4.379], [4.796, 7.754, 2.084], [3.489, 5.449, 0.639]], "Y": [[7.851, 8.609, 0.611], [5.954, 4.615, 2.012], [1.401, 7.916, 2.35], [0.726, 6.074, 8.939], [0.666, 9.72, 9.601], [8.777, 2.794, 9.615], [2.801, 2.608, 10.008], [6.678, 7.797, 4.603], [5.502, 0.563, 2.591], [3.528, 6.142, 5.1], [6.481, 0.624, 6.536], [3.96, 8.541, 9.289]]}}, "run_times": ["a learned potential's quench at 7 K/ps in LAMMPS, 4 melts to a run, 4 runs (397 to 400 atoms): 4,588 to 5,356 s each on 4 vCPUs (AMD EPYC).", "a learned potential's quench of 6 small cells in LAMMPS (82 atoms): 295 s on 4 vCPUs (AMD EPYC).", "r²SCAN relaxation, 6 runs (77 to 82 atoms): 20 to 234 s each on 16 vCPUs (AMD EPYC, Intel Xeon).", "r²SCAN single point, 6 runs (77 to 82 atoms): 6 to 10 s each on 16 vCPUs (AMD EPYC).", "HSE06 single point, 6 runs (77 to 82 atoms): 14 to 24 s each on 16 vCPUs (AMD EPYC, Intel Xeon)."]}